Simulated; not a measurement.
{"reaction": "Al(CH3CH(CH3)O)(CH3)2 + GeH4 → AlH(CH3CH(CH3)O)(CH3) + GeH3CH3", "what": "Exchange of ligands in the gas: CH3 on Al changes places with H on the Ge of GeH4.", "abbreviations": {"CH3CH(CH3)O": "isopropoxide"}, "about": "One reaction of two uncharged molecules in the gas. The first is a precursor for atomic layer or chemical vapour deposition, a fragment of one or the product of its earlier exchanges, and the other a co-reactant, etchant, by-product or radical that it may meet. Such reactions run where doses overlap, and are only analogues of those on a surface. The reaction was listed by rule, so the same pair may react faster in another way, and its molecules may never have been made. Each is taken as a monomer, though some, such as BH3 and many of Al's, dimerise. Formulas show which atoms are joined, and no multiple bonds.", "method": {"program": "PySCF 2.15.1, in Gaussian basis sets with density fitting. Elements beyond Kr have scalar-relativistic core potentials, and lighter ones no relativity.", "search": "The learned potential OrbMol-v2 searched each molecule's shapes, conformers and spins. It sought the path from random guesses with the bonds half made, and by drawing the free molecules together, and followed each saddle down on both sides. Isomers of one complex are taken to interconvert freely.", "structures": "The lowest few forms of each molecule and the lowest path's saddles were relaxed in ωB97X-D3(BJ), in def2-TZVP with def2-SVP on C and H. So were that path's intermediates, and the reactants' complex and the deepest one where the potential binds them by over 34 kJ/mol, in one whole spin. That functional also gave the harmonic vibrations (by finite differences), the dipoles, the Mayer bond orders and the Hirshfeld charges, whose free atoms are spherical, spin-restricted Hartree–Fock ones.", "energies": "Single points on those structures in def2-TZVPD, with no counterpoise correction. ωB97M-V is the main method, and each molecule has the spin that is lowest in it. Open shells are unrestricted, and so is a singlet saddle, pair's complex or molecule with a partly filled d shell, where ωB97X-D3(BJ) finds that lower. Those states were tested for stability only in that functional, from which the others start. The d⁰ molecules of Cr, Ru and Os were tested too, unless a doubt says otherwise, but are taken as open shells only where all four functionals prefer that by 8 kJ/mol or more, since exact exchange favours it. Other singlet molecules are restricted and untested. r²SCAN has no exact exchange, and usually puts barriers too low. Spin–orbit coupling is left out, but for the levels of free O, OH and halogen atoms, which are from separate first-order PBE0 runs in our DFT code.", "CCSD(T)": "On restricted Hartree–Fock orbitals with a frozen core, in def2-TZVPP, plus MP2's change on going to def2-QZVPP. It isn't extrapolated to a complete basis. Transition metals' outer s and p shells, and the d shells of Ga to Br and In to I, are correlated in these valence bases with no counterpoise correction, which overbinds their saddles and complexes (by up to 26 kJ/mol, or 39%, in a few tests in MP2).", "thermal_terms": "Ideal gases at 1 bar, of rigid rotors with unscaled harmonic vibrations, each in one conformer. The entropy of modes under about 100 cm⁻¹ is damped by Grimme's formula. All the methods share these terms.", "rates": "Transition-state theory from the free reactants over each saddle, with Eckart's tunnelling. That is in series with their meeting, as hard spheres 5 Å across, and with the products' parting, by detailed balance with such a meeting (or for a single product, with its falling apart at kT/h). They're forward rates, in the limit of high pressure, with any complex in a steady state. An error of 10 kJ/mol changes one eightfold at 300 °C. The shared entropies' error can be tenfold too, and isn't in the spread."}, "known_errors": ["Against measurements on small molecules, ωB97M-V missed three of our five marks. Its reaction enthalpies are off by 7 kJ/mol on average (8%) in 27 cases with no transition metal, which passed, and by 20 (24%) in 14 with one, which missed. Its 16 rates of abstraction are off threefold on average, which passed. Its 12 other rates are off twentyfold, and their changes between like cases by 106%, which missed. The worst are its only two of transition metals: Ti(NMe2)4 with NH3 is ten million times too slow, for no known reason, and Fe(CO)4 with H2, which changes spin, 20,000 times too fast. Its 20 activation energies are off by 7 kJ/mol (42%), which missed. In that order CCSD(T), which lacks that Ti case, is off by 6%, 16%, elevenfold, eightfold and 21%. Four more cases have no calculated rate. Nearly all the rates are of silanes and germanes, and none is of Mo, W, Ru, Rh or Ir, nor of an exchange between centres, a silylation, an addition to an oxo or a transfer of O.", "In 47 random cases with a rate, most of them small, a separate search from other random starts gave one over ten times higher in 1 (2%), by 300,000 times, and over ten times lower in 2.", "DFT refines only the potential's lowest saddle for a stage, unless that fails. "], "molecules": {"Al(CH3CH(CH3)O)(CH3)2": {"spin": "singlet", "reacting_bonds": ["Al–C 1.95 Å, order 1.08"], "charges_e": ["Al +0.61"], "dipole_D": 0.99, "symmetry_number": 1}, "GeH4": {"spin": "singlet", "reacting_bonds": ["Ge–H 1.53 Å, order 0.96"], "charges_e": ["Ge +0.24"], "dipole_D": 0.0, "symmetry_number": 12}, "AlH(CH3CH(CH3)O)(CH3)": {"spin": "singlet", "reacting_bonds": ["Al–H 1.59 Å, order 0.96"], "charges_e": ["Al +0.58"], "dipole_D": 0.26, "symmetry_number": 1}, "GeH3CH3": {"spin": "singlet", "reacting_bonds": ["Ge–C 1.95 Å, order 1.06"], "charges_e": ["Ge +0.28"], "dipole_D": 0.73, "symmetry_number": 3}}, "reaction_enthalpy_at_298_K_kJ_mol": {"ωB97M-V": 17.8, "PW6B95-D3(BJ)": 17.0, "PBE0-D3(BJ)": 17.2, "r²SCAN-D4": 19.8, "CCSD(T)": 14.6, "range": "5.2 kJ/mol, 30% of their mean size", "signs": "agree"}, "of_which_zero_point_kJ_mol": 2.7, "reaction_entropy_at_298_K_J_mol_K": -1.6, "ωB97M-V_reaction_free_energy_at_1_bar_kJ_mol": {"100 °C": 18.1, "200 °C": 17.7, "300 °C": 17.3, "400 °C": 16.8}, "paths": [{"whole_spin": "singlet", "tries": 184, "path": "The lowest found. A lower one may exist.", "stages": [{"saddle_between": "the reactants' complex and the products' complex, by descents on the potential, whose saddle is like this one", "imaginary_mode_cm-1": "384i", "enthalpy_over_the_free_reactants_at_298_K_kJ_mol": {"ωB97M-V": 128.8, "PW6B95-D3(BJ)": 117.2, "PBE0-D3(BJ)": 113.4, "r²SCAN-D4": 114.4, "range": "15.4 kJ/mol, 13% of their mean size", "signs": "agree"}, "of_which_zero_point_kJ_mol": 10.2, "entropy_at_298_K_J_mol_K": -180.1, "parting": ["Al–C 2.09 Å, order 0.66", "Ge–H 1.81 Å, order 0.39"], "forming": ["Al–H 1.67 Å, order 0.49", "Ge–C 2.34 Å, order 0.47"], "other_bonds_between_the_two": ["Al–Ge 2.70 Å, order 0.31"], "charge_on_the_first_reactants_atoms_e": -0.04, "structure_Å": "Al 0.00 0.00 0.00; C -0.47 0.34 2.01; H -1.06 1.11 1.45; H -1.22 -0.14 2.65; H 0.24 0.89 2.63; C 1.24 1.40 -0.53; H 1.60 1.26 -1.56; H 0.77 2.39 -0.48; H 2.13 1.42 0.12; C -3.33 -1.40 0.17; H -2.85 -1.39 1.16; H -3.93 -0.48 0.07; H -4.00 -2.27 0.12; C -2.27 -1.45 -0.94; H -1.67 -2.37 -0.79; C -2.91 -1.51 -2.32; H -2.13 -1.55 -3.10; H -3.55 -2.40 -2.43; H -3.52 -0.61 -2.50; O -1.43 -0.32 -0.87; Ge 0.62 -1.73 1.98; H 0.79 -1.45 0.20; H 2.04 -2.30 1.78; H 0.63 -1.34 3.49; H -0.49 -2.76 1.75"}]}], "rates": {"°C": [100, 200, 300, 400], "log10_rate_constant_cm3_per_molecule_and_s": {"ωB97M-V": [-33.8, -29.8, -27.1, -25.2], "PW6B95-D3(BJ)": [-32.2, -28.5, -26.1, -24.3], "PBE0-D3(BJ)": [-31.6, -28.1, -25.7, -24.0], "r²SCAN-D4": [-31.8, -28.2, -25.8, -24.1], "range": [2.2, 1.7, 1.4, 1.2]}, "ωB97M-V_log10_chance_per_collision": [-24.3, -20.3, -17.7, -15.9], "ωB97M-V_limited_at_300_°C_by": "a saddle", "ωB97M-V_tunnelling_factor_at_the_highest_saddle": [1.1, 1.1, 1.0, 1.0]}, "run_times": ["search over shapes, conformers and spins, with the learned potential OrbMol-v2, 4 runs (5 to 20 atoms): 10 to 70 s each on 4 vCPUs (AMD EPYC, Intel Xeon).", "ωB97X-D3(BJ) relaxations and vibrations, and single points in four functionals, in PySCF, 2 runs (17 to 20 atoms): 554 to 726 s each on 8 vCPUs (AMD EPYC).", "ωB97X-D3(BJ) relaxations and vibrations, and single points in four functionals, in PySCF, 2 runs (5 to 8 atoms): 24 to 82 s each on 4 vCPUs (AMD EPYC, Intel Xeon).", "search for a reaction's path, with the learned potential OrbMol-v2, 2 runs (25 atoms): 581 to 1,118 s each on 16 vCPUs (AMD EPYC, Intel Xeon).", "ωB97X-D3(BJ) saddle search and vibrations, and single points in four functionals, in PySCF (25 atoms): 1,466 s on 8 vCPUs (AMD EPYC).", "CCSD(T) in a triple-zeta basis, and MP2 in that and a quadruple-zeta one, in PySCF, 2 runs (17 to 20 atoms): 1,003 to 2,099 s each on 16 vCPUs (AMD EPYC, Intel Xeon).", "CCSD(T) in a triple-zeta basis, and MP2 in that and a quadruple-zeta one, in PySCF, 2 runs (5 to 8 atoms): 44 to 70 s each on 4 vCPUs (AMD EPYC, Intel Xeon)."]}